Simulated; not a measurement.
{"film": "amorphous In–Ga oxide (In:Ga = 3:1)", "defect": "one F in place of an O", "series": "F atoms in place of O in amorphous In–Ga oxide (In:Ga = 3:1), from site to site", "method": "Plane-wave PAW DFT in our DFT code, at the one k-point (¼, ¼, ¼) and at the film's own fixed lattice. r²SCAN found the structures, with the middle of a smooth cutoff at 330 eV in the searches and then at 540 eV. HSE06, DD-PBE0 and HISS are single points at those structures, at 510 eV. DD-PBE0 has 1/ε∞ = 0.255 of exact exchange, by the film's calculated ε∞, and HISS is a double range-separated hybrid. An even number of electrons was relaxed without spin, and then tested for a lower magnetic state in r²SCAN, but not in the hybrids. \"HSE06, relaxed\" is no single point, but has each structure converged again in HSE06. At each charge DFT relaxed starting structures about the site. Where a first round of those gave a form of the wanted sort, with an even number of electrons, a learned potential proposed more. The lowest form of that sort was taken, which needn't be the lowest in the cell. Where hops were searched, it then settled, step by step, into any lower minimum that it reaches with its charge kept, either over less than 0.2 eV or, if that minimum is no hop away, by a way no higher than its lowest hop. The film wasn't annealed about it. At +1 it's the ion F⁻ at the chosen O's site, or within 2.5 Å of it. At −1, r²SCAN searched for a form that traps two further electrons on metals, of which one lies within 4.2 Å of that site or of the ion. Where there is none, or the level (+1/−1) lies over the conduction edge, it's a shallow donor as far as this search shows, and any such trap is at most metastable. Its starts had the ion at or beside its site, so that form and level are for an ion that has had no time to diffuse away. Parting into a neutral vacancy and a distant ion is often lower, and is estimated apart, where both were calculated. That adds the vacancy's formation energy to that of the added ion that is its cell's lowest in r²SCAN, with no interaction or barrier. Charge 0 wasn't searched, since all three traps of one electron that we tested gave it to the band in a larger cell. A hop moves the defect by over 1.5 Å, or changes which anions are bonded to each other. It keeps its charge all the way, and in r²SCAN has a barrier back of at least 0.15 eV. Ways on which the charge leaves for a band weren't aimed at, and don't count. A move of under 2.5 Å counts only if the ion both loses a metal and gains one. Changing places with an O was hardly searched. A hop may only cross the void that it's in, and leaving that can take several times as much, so the lowest doesn't show how mobile it is. Its hops were aimed at places between the film's atoms. Most leave its own site vacant, though an O may move in. Those by way of a second vacancy, which may be far lower, weren't searched. A hop's barrier is r²SCAN's highest saddle over the start, with no zero-point energy or correction for images. Where it has several, those within 0.1 eV of that one were tested too, and some lower ones, as where its prefactor is large. Its rate adds the waiting time over any of them that lengthens the wait by a quarter or more in some method. An untested one may still be the slowest. A rate is along that one way, and counts no time in any minimum but the start. A hop's end may fall further. A single hop may be undone, so these aren't the activation energies of diffusion. Climbing-image nudged elastic bands (NEBs) ran towards the likeliest neighbouring minima. A saddle was sought at each hump, and any that converged was relaxed down both sides, until saddles, or NEBs with no hump, joined the two ends, or a few rounds had run. The lowest hops found are given, with each sort of end in turn. Rates are from harmonic transition-state theory with quantum modes and no thermal expansion, times Skodje and Truhlar's tunnelling factor for a parabolic barrier. A prefactor is one saddle's rate divided by exp(−barrier/kT), so it includes the zero-point energy, which the barrier leaves out. Every method's rate has r²SCAN's prefactor, in which any other mode within 15 cm⁻¹ of zero counts as 15. The modes are the whole cell's, at the lower cutoff. Structures and charges are r²SCAN's. A way that was still unjoined after a few rounds of NEBs was dropped, unless those put it under every joined hop, in which case more were run. In, Ga and Zn count as bonded to O, F or N within 2.65, 2.35 and 2.5 Å, and to Cl within 0.35 more. Two anions are bonded within 2.1 Å, or 2.3 with Cl. A metal's count of O leaves out an added O₂. Its bond to O is broken or made if it passes that length by 0.15 Å on both sides.", "film's_making": "The film is modelled by 8 cubic, periodic and stoichiometric cells of 180 atoms, with no surface and no hydrogen of their own. A learned potential cooled each from a melt, at 10 K/ps from 1,900 to 700 K, at no pressure. r²SCAN relaxed the cells to zero pressure, though a cube keeps a shear stress of about 1 GPa, and aged them: it put a vacancy (neutral, and +2) or a proton at each O, or a hydride beside each metal atom, relaxed, undid that and relaxed again, and kept any form that was over 0.04 eV lower with no O–O or metal–metal bond. A wider search can still find lower ones. A sputtered or ALD film isn't made so, and its structure may differ.", "known_errors": "At 14 sites of seven such defects in two compositions, r²SCAN's search was repeated with about twice the starts and paths. Two, of F and Cl in an O's place, found lower starts and hadn't ended. Of the others' 14 lowest barriers, eight stayed within 0.05 eV, and six fell, by 3 to 23%, so a lower hop is often missed. Converged again in cells four times as large, in r²SCAN at the lower cutoff, 13 barriers moved by 0.06 eV (root mean square; 4% of their mean), and one of them by about 20%. Another, which moves 26 atoms, didn't converge there. At the same structures, 94 r²SCAN barriers, none of them O₂'s, differed in VASP by 0.05 eV (root mean square; 4% of their mean), and the oxide ion's by 9%. Against the RPA at the same structures, 131 barriers of F, Cl, N₂ and the oxide ion differed by 8% in r²SCAN, 4% in HSE06, 5% in DD-PBE0 and 14% in HISS (root mean squares, over their mean of 1.3 eV). These defects' prefactors weren't tested, and nor was the harmonic approximation.", "lab_check": "We know of no measured barrier or rate that is surely this defect's, so these values are unchecked.", "cell": {"atoms": "In54 Ga18 O108", "side_Å": 13.21, "film's_density_g/cm³": 6.51}, "site": "cell 5, site 89 (In4), an O that was chosen at random, apart from its cell's others", "charges": [{"charge": "+1", "start": {"it_is": "a fluoride ion", "its_anions": [{"atom": "F", "its_metals_(and_how_many_O_each_has)": "In at 2.26 Å (5 O), In at 2.30 Å (5 O), In at 2.30 Å (4 O), In at 2.43 Å (5 O)", "Bader_charge_e": -0.81}]}, "search": "18 relaxations at neighbouring places, 11 NEBs and 10 saddles, some of which may be the same", "hops": [{"hop": "F moves to another place", "its_move_Å": 2.69, "its_metals": {"kept": "In2", "lost": "In2", "gained": "In"}, "from_its_site_at_the_start_and_the_end_Å": [0.0, 2.7], "an_O_ends_within_1_Å_of_where_it_was": false, "saddles_on_the_way": 2, "film's_change": {"furthest_move": "F by 2.69 Å", "move_over_0.5_Å": "1 F, 8 O and 2 In", "bonds_broken": "7 In–O and 5 Ga–O", "bonds_made": "7 In–O and 2 Ga–O"}, "saddle": {"its_unstable_mode_moves_most": "F", "its_anions": [{"atom": "F", "its_metals_(and_how_many_O_each_has)": "In at 2.13 Å (6 O), In at 2.20 Å (4 O), In at 2.29 Å (5 O)", "Bader_charge_e": -0.8}], "atoms_within_3.5_Å_of_the_moving_F_xyz": "F 0.00 0.00 0.00; In -2.12 -0.27 0.06; In 1.05 -0.37 1.90; In 0.15 1.87 -1.32; O -1.39 0.38 -2.02; O -0.86 -0.98 2.13; O 2.26 0.79 0.72; O 1.48 0.35 -2.17; In 0.31 -2.89 -0.78; O -1.94 -2.21 -0.68; O 2.09 -2.19 0.04; In 2.97 -0.44 -0.74; O -2.49 1.26 1.52; O 1.00 3.12 0.05; O -1.89 2.79 -0.73; In -0.02 -0.57 -3.42", "imaginary_wavenumber_cm⁻¹": 83}, "end": {"it_is": "a fluoride ion", "its_anions": [{"atom": "F", "its_metals_(and_how_many_O_each_has)": "In at 2.16 Å (5 O), In at 2.20 Å (6 O), In at 2.34 Å (5 O)", "Bader_charge_e": -0.8}]}, "end_over_the_start_eV": {"r²SCAN": 1.82, "HSE06": 1.72, "DD-PBE0": 1.72, "HISS": 1.63, "HSE06, relaxed": 1.7}, "barrier_eV": {"r²SCAN": 2.19, "HSE06": 2.12, "DD-PBE0": 2.11, "HISS": 2.01, "HSE06, relaxed": 2.08}, "barrier's_range_across_methods": {"eV": 0.18, "percent_of_their_mean": 9}, "zero-point_change_eV": 0.04, "rates": {"100 °C": {"prefactor_THz": 17.0, "log10_of_the_rate_per_second": {"r²SCAN": -16.3, "HSE06": -15.4, "DD-PBE0": -15.3, "HISS": -13.9, "HSE06, relaxed": -14.9}, "range_in_decades": 2.4}, "250 °C": {"prefactor_THz": 24.0, "log10_of_the_rate_per_second": {"r²SCAN": -7.7, "HSE06": -7.0, "DD-PBE0": -7.0, "HISS": -6.0, "HSE06, relaxed": -6.7}, "range_in_decades": 1.7}, "400 °C": {"prefactor_THz": 28.0, "log10_of_the_rate_per_second": {"r²SCAN": -2.9, "HSE06": -2.4, "DD-PBE0": -2.4, "HISS": -1.6, "HSE06, relaxed": -2.2}, "range_in_decades": 1.3}}}], "barriers_of_the_other_hops_that_were_found,_in_r²SCAN_at_the_lower_cutoff_eV": [2.34, 2.4, 2.42, 2.93, 3.44], "notes": ["r²SCAN's search also met a minimum 0.88 eV under the start, with the defect 3.0 Å away and 2 of the atoms moved by over 0.5 Å."]}], "note_on_the_runs": "A run of rough relaxations has up to four, with the time of all and the steps of the longest.", "run_times": ["rough r²SCAN relaxations of a search, in our DFT code, 5 runs (180 atoms): 418 to 1,369 s each on 4 vCPUs (AMD EPYC).", "rough r²SCAN bands, with their saddles and descents, in our DFT code, 11 runs (180 atoms): 436 to 5,221 s each on 4 vCPUs (AMD EPYC, Intel Xeon).", "r²SCAN saddle search and single point, in our DFT code (180 atoms): 331 s on 8 vCPUs (AMD EPYC).", "single points in HSE06, DD-PBE0, HISS, with the search for lower states, in our DFT code, 2 runs (180 atoms): 800 to 1,650 s each on 16 vCPUs (AMD EPYC, Intel Xeon).", "HSE06 saddle search and single point, in our DFT code (180 atoms): 1,014 s on 16 vCPUs (AMD EPYC).", "r²SCAN relaxation and single point, in our DFT code (180 atoms): 398 s on 8 vCPUs (Intel Xeon).", "HSE06 relaxation and single point, in our DFT code (180 atoms): 1,041 s on 16 vCPUs (Intel Xeon).", "the whole cell's rough r²SCAN force constants, by finite differences, in our DFT code, 2 runs (180 atoms): 255 to 259 s each on one H100."]}